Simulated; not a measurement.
{"material": "Fm-3m Co(111) on P6₃/mmc WSe₂(0001)", "family": "metals on semiconductors and insulators", "design": {"substrate": "WSe2", "film": "Co Fm-3m", "fit": 1}, "method": "One abrupt interface between two stoichiometric slabs in vacuum, at 0 K, with the film strained to the substrate. Indices are on the axes of each space group's standard setting. Each crystal was relaxed beforehand in r²SCAN+rVV10 in VASP. The learned potential PET-MAD ranked its faces and endings, and with D3 chose the arrangement, and but for magnetic metals and some other magnets set the film's thinning and inner displacements and each slab's far face, which DFT holds as they are. r²SCAN+rVV10 in our DFT code (PAW, 480 eV, dipole correction) relaxed up to 6 Å on each side of the interface, and the same atoms of each slab alone, for up to three pairs of endings. The values are those of the pair with the highest work of separation less the cost of its two cuts, which is the potential's less what the bare slabs gain in DFT. Band edges are those of the unstrained bulk crystals in HSE06, plus any spin–orbit shift from r²SCAN in VASP, lined up by the atoms' potentials in each slab's middle, and followed to the interface along any field there.", "check_against_measurements": {"summary": "The barriers were compared with published measurements on 249 pairs, whatever face was measured and with a pair's two barriers related by its measured gap, and were 0.45 eV off for electrons and 0.53 for holes (root mean square), with the largest misses on wide gaps. Their differences between two substrates under one metal beat predicting none, though for electrons only narrowly without the gaps of over 5 eV, but those between two metals on one substrate didn't: they were 0.44 eV off against 0.38, though 70% of those measured at 0.2 eV or more had the right sign. The works were compared with those of 62 pairs, mostly from liquid drops on ceramics or glass and then raised by 28% (the median by which the solid metals' calculated surface energies exceed their liquids' measured surface tensions), and were 0.76 J/m² too high on average, most of all on nitrides, SiC and diamond, and their differences were worse than predicting none (1.04 against 0.54 J/m²). The dipole is unchecked. Where two metals' barriers were calculated to differ by 0.65 eV or more, the measured difference was typically a third of that, so a ranking of metals is the calculation's, and may not hold in real contacts. The 25 electron barriers that were calculated at 0.6 eV or less, with 1.5 eV or more for holes, were 0.5 eV too low on average. About a fifth of the library was added after this comparison: most of its magnets, ordered alloys and semimetals, every crystal of over 24 atoms, and those with Pr, Nd or a noble gas. Eleven electron barriers with those metals, seven of them Cr's, were then 0.77 eV off, or 0.43 without Cr on BN, which was 2.2 eV too low. Three more were stopped unfinished.", "properties": {"electron barrier": {"bar": "missed, with an error in a change of substrate of 0.63 eV, against a bar of 0.40 and 1.31 for predicting no change", "least_change_taken_as_resolved": "0.65 eV"}, "hole barrier": {"bar": "missed, with an error in a change of substrate of 0.80 eV, against a bar of 0.40 and 1.71 for predicting no change", "least_change_taken_as_resolved": "0.8 eV"}}, "failed": {"a barrier's change between two metals on one substrate": "an error of 0.44 eV, against a bar of 0.40 and 0.38 for predicting no change", "work of separation": "an error in a change of 1.04 J/m², against a bar of 0.45 and 0.54 for predicting no change"}}, "known_limit": "Against measurements of liquid metals on crystals with a gap, this method's works of separation did worse than predicting no change. They are those of ideal, clean faces, and can be many times the measured ones, above all on diamond, SiC and nitrides.", "warnings": ["Nothing tests how far the two crystals would react in time, or whether this interface could be grown. Other faces, endings or oxygen contents can give very different values."], "substrate": {"formula": "WSe2", "space_group": "P6_3/mmc", "lattice_lengths_A": [3.299, 3.299, 13.083], "face": "(0001)", "cells_in_the_ending": 1, "outer_planes_before_relaxing": "Se, W at 1.7 Å", "on_the_relaxed_bare_face": "each element's outermost atom lies at a depth of 0.0 Å for Se and 1.7 Å for W", "hse06_gap_eV": 1.42, "r2scan_rvv10_gap_without_spin_orbit_coupling_eV": 1.12, "spin_orbit_coupling_included": true, "bare_ionisation_energy_eV": 5.12, "bare_electron_affinity_eV": 3.7}, "film": {"formula": "Co", "space_group": "Fm-3m", "lattice_lengths_A": [3.502, 3.502, 3.502], "face": "(111)", "cells_in_the_ending": 1, "outer_planes_before_relaxing": "Co, Co at 2.0 Å", "note": "The lattice lengths are the unstrained crystal's, and the bare levels the strained film's.", "bare_work_function_eV": 5.15}, "fit": "7 cells of Co(111) on 4 of WSe₂(0001), with [3-1-2] along [11-20], in 37.7 Å² and 90 atoms; the film is strained by +0.7% and +0.7% in the plane and −0.8% along its normal", "values": {"electron_barrier_eV": 0.61, "hole_barrier_eV": 0.8, "work_of_separation_J_per_m2": 0.97, "shortest_distance_across_A": 2.4, "interface_dipole_eV": 0.83}, "standard_errors": {}, "definitions": {"electron_barrier_eV": "The substrate's conduction edge less the Fermi level.", "hole_barrier_eV": "The Fermi level less the substrate's valence edge.", "work_of_separation_J_per_m2": "The energy to part the interface into two relaxed slabs, with the film still strained.", "shortest_distance_across_A": "The shortest distance between an atom of the substrate and one of the film.", "interface_dipole_eV": "How far joining raises the film's levels against the substrate's, from where a common vacuum level puts them."}, "search": ["the learned potential PET-MAD, with D3's dispersion, relaxed 32 placings, and has a work of separation of 1.65 J/m² for this one", "WSe₂ ends, before relaxing and in one cell of its face, in Se, W at 1.7 Å", "the potential has no spin, and was given Ni in place of Co", "in the search, ferromagnetic Co kept its bulk's structure throughout"], "other_endings": [], "bonding": "shortest distance across 2.40 Å (Co–Se, the film's atom first); contacts within 1.17 times their covalent radii and 0.7 Å of both atoms' shortest: Co–Se 18.6 per nm² at 2.40–2.71 Å", "structure": {"cell_A": [[6.599, 0.0, 0.0], [-3.299, 5.715, 0.0], [0.0, 0.0, 50.4]], "symbols": "Se W Se Se W Se Se W Se Se W Se Se W Se Se W Se Se W Se Se W Se Se W Se Se W Se Se W Se Se W Se Se W Se Se W Se Se W Se Se W Se Co Co Co Co Co Co Co Co Co Co Co Co Co Co Co Co Co Co Co Co Co Co Co Co Co Co Co Co Co Co Co Co Co Co Co Co Co Co Co Co Co Co", "substrate_atoms": 48, "positions_from_the_learned_potential_A": [[1.66, 0.95, 7.53], [0.0, 1.9, 9.19], [1.65, 0.95, 10.85], [-0.0, 1.9, 14.17], [1.65, 0.95, 15.84], [-0.0, 1.9, 17.5], [1.65, 0.95, 20.71], [-0.0, 1.9, 22.38], [1.65, 0.95, 24.04], [-0.02, 1.91, 27.33], [1.62, 0.95, 29.0], [-0.01, 1.93, 30.7], [0.01, 3.8, 7.53], [-1.65, 4.76, 9.19], [0.0, 3.8, 10.85], [-1.65, 4.76, 14.17], [-0.0, 3.81, 15.84], [-1.65, 4.76, 17.5], [-0.0, 3.81, 20.71], [-1.65, 4.76, 22.38], [-0.0, 3.81, 24.04], [-1.68, 4.77, 27.33], [-0.05, 3.81, 28.99], [-1.7, 4.77, 30.7], [4.96, 0.95, 7.53], [3.3, 1.9, 9.19], [4.95, 0.95, 10.85], [3.3, 1.9, 14.17], [4.95, 0.95, 15.84], [3.3, 1.9, 17.5], [4.95, 0.95, 20.71], [3.3, 1.9, 22.38], [4.95, 0.95, 24.04], [3.27, 1.9, 27.33], [4.93, 0.98, 28.99], [3.28, 1.88, 30.7], [3.31, 3.8, 7.53], [1.65, 4.76, 9.19], [3.3, 3.8, 10.85], [1.65, 4.76, 14.17], [3.3, 3.81, 15.84], [1.65, 4.76, 17.5], [3.3, 3.81, 20.71], [1.65, 4.76, 22.38], [3.3, 3.81, 24.04], [1.62, 4.76, 27.34], [3.29, 3.79, 28.99], [1.62, 4.76, 30.59], [3.02, 4.48, 42.87], [-2.16, 4.21, 40.86], [-2.63, 5.57, 38.86], [3.02, 4.48, 36.85], [-2.16, 4.21, 34.85], [-2.63, 5.57, 32.84], [0.67, 3.67, 42.87], [2.08, 3.39, 40.86], [1.61, 4.75, 38.86], [0.67, 3.67, 36.85], [2.08, 3.39, 34.85], [1.61, 4.75, 32.84], [2.55, 2.03, 42.87], [3.97, 1.76, 40.86], [3.5, 3.12, 38.86], [2.55, 2.03, 36.85], [3.97, 1.76, 34.85], [3.5, 3.12, 32.84], [4.91, 2.85, 42.87], [-0.28, 2.58, 40.86], [-0.75, 3.94, 38.86], [4.91, 2.85, 36.85], [-0.28, 2.58, 34.85], [-0.75, 3.94, 32.84], [0.2, 1.22, 42.87], [1.61, 0.94, 40.86], [1.14, 2.31, 38.86], [0.2, 1.22, 36.85], [1.61, 0.94, 34.85], [1.14, 2.31, 32.84], [-1.22, 5.3, 42.87], [0.2, 5.03, 40.86], [3.02, 0.67, 38.86], [-1.22, 5.3, 36.85], [0.2, 5.03, 34.85], [3.02, 0.67, 32.84], [4.44, 0.4, 42.87], [5.85, 0.13, 40.86], [5.38, 1.49, 38.86], [4.44, 0.4, 36.85], [5.85, 0.13, 34.85], [5.38, 1.49, 32.84]], "relaxed_positions_A": [[1.66, 0.95, 7.53], [0.0, 1.9, 9.19], [1.65, 0.95, 10.85], [0.0, 1.9, 14.17], [1.65, 0.95, 15.84], [0.0, 1.9, 17.5], [1.65, 0.95, 20.71], [0.0, 1.9, 22.38], [1.65, 0.95, 24.04], [-0.0, 1.91, 27.27], [1.64, 0.95, 28.93], [0.01, 1.92, 30.64], [0.01, 3.8, 7.53], [-1.65, 4.76, 9.19], [0.0, 3.8, 10.85], [-1.65, 4.76, 14.17], [0.0, 3.81, 15.84], [-1.65, 4.76, 17.5], [0.0, 3.81, 20.71], [-1.65, 4.76, 22.38], [0.0, 3.81, 24.04], [-1.67, 4.76, 27.26], [-0.03, 3.81, 28.93], [-1.68, 4.77, 30.64], [4.96, 0.95, 7.53], [3.3, 1.9, 9.19], [4.95, 0.95, 10.85], [3.3, 1.9, 14.17], [4.95, 0.95, 15.84], [3.3, 1.9, 17.5], [4.95, 0.95, 20.71], [3.3, 1.9, 22.38], [4.95, 0.95, 24.04], [3.29, 1.9, 27.26], [4.95, 0.97, 28.93], [3.29, 1.88, 30.64], [3.31, 3.8, 7.53], [1.65, 4.76, 9.19], [3.3, 3.8, 10.85], [1.65, 4.76, 14.17], [3.3, 3.81, 15.84], [1.65, 4.76, 17.5], [3.3, 3.81, 20.71], [1.65, 4.76, 22.38], [3.3, 3.81, 24.04], [1.64, 4.76, 27.28], [3.3, 3.8, 28.93], [1.64, 4.76, 30.58], [3.04, 4.47, 43.02], [-2.14, 4.2, 41.01], [-2.62, 5.56, 39.01], [3.04, 4.47, 37.0], [-2.16, 4.2, 34.98], [-2.6, 5.53, 33.03], [0.68, 3.66, 43.02], [2.1, 3.38, 41.01], [1.63, 4.74, 39.01], [0.68, 3.66, 37.0], [2.09, 3.39, 34.96], [1.62, 4.75, 32.98], [2.57, 2.02, 43.02], [3.98, 1.75, 41.01], [3.51, 3.11, 39.01], [2.57, 2.03, 37.0], [3.99, 1.75, 34.98], [3.49, 3.07, 33.04], [4.92, 2.84, 43.02], [-0.26, 2.57, 41.01], [-0.73, 3.93, 39.01], [4.93, 2.84, 37.01], [-0.27, 2.58, 34.98], [-0.78, 3.97, 33.04], [0.21, 1.21, 43.02], [1.63, 0.93, 41.01], [1.15, 2.29, 39.01], [0.21, 1.21, 37.0], [1.62, 0.94, 34.97], [1.11, 2.3, 33.03], [-1.2, 5.29, 43.02], [0.21, 5.02, 41.01], [3.04, 0.66, 39.01], [-1.2, 5.29, 37.0], [0.21, 5.02, 34.96], [3.05, 0.7, 33.03], [4.45, 0.39, 43.02], [5.87, 0.12, 41.01], [5.4, 1.48, 39.01], [4.45, 0.39, 37.0], [5.86, 0.12, 34.96], [5.44, 1.5, 33.04]], "largest_force_eV_per_A": 0.056}, "run_times": ["structure search with the learned potential PET-MAD and D3 (90 atoms): 114 s on 16 vCPUs (AMD EPYC).", "r²SCAN+rVV10 potentials and edges of a bulk crystal in our DFT code (6 atoms): 6 s on 16 vCPUs (AMD EPYC).", "HSE06 band edges of a bulk crystal in our DFT code (6 atoms): 15 s on 16 vCPUs (AMD EPYC).", "r²SCAN+rVV10 relaxation of a slab in our DFT code, 3 runs (42 to 90 atoms): 58 to 2,886 s each on 16 vCPUs (AMD EPYC, Intel Xeon).", "r²SCAN+rVV10 single point of a slab in our DFT code (90 atoms): 621 s on 60 vCPUs (Intel Xeon).", "r²SCAN+rVV10 single point of a slab in our DFT code, 2 runs (42 to 48 atoms): 81 to 173 s each on 16 vCPUs (AMD EPYC, Intel Xeon)."]}